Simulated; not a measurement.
{"material": "Pnnm CaCl₂(100) on I4/mmm Ca₄As₂O(001)", "family": "junctions of semiconductors and insulators", "design": {"substrate": "Ca4As2O", "film": "CaCl2", "fit": 1}, "method": "One abrupt interface between two stoichiometric slabs in vacuum, at 0 K, with the film strained to the substrate. Indices are on the axes of each space group's standard setting. Each crystal was relaxed beforehand in r²SCAN+rVV10 in VASP. The learned potential PET-MAD ranked its faces and endings, and with D3 chose the arrangement, and but for magnetic metals and some other magnets set the film's thinning and inner displacements and each slab's far face, which DFT holds as they are. r²SCAN+rVV10 in our DFT code (PAW, 480 eV, dipole correction) relaxed up to 6 Å on each side of the interface, and the same atoms of each slab alone, for up to three pairs of endings. The values are those of the pair with the highest work of separation less the cost of its two cuts, which is the potential's less what the bare slabs gain in DFT. Band edges are those of the unstrained bulk crystals in HSE06, plus any spin–orbit shift from r²SCAN in VASP, lined up by the atoms' potentials in each slab's middle, and followed to the interface along any field there.", "check_against_measurements": {"summary": "The valence offsets were compared with published measurements on 103 pairs, whatever face was measured, and the conduction offsets on 40, many of them derived from measured gaps. They were 0.91 and 0.93 eV off (root mean square). Half of the valence offsets were within 0.38 eV, but 19 missed by over 1 eV, and the worst by 3.9 eV. Sorted afterwards, those with a face that is said to be made neutral by a partly filled plane, or with a warning of a field, did no better than predicting no change, and those with a gap of over 6 eV were about 1.2 eV off. The work and the dipole are unchecked. About a fifth of the library was added after this comparison: most of its magnets, ordered alloys and semimetals, every crystal of over 24 atoms, and those with Pr, Nd or a noble gas.", "properties": {"valence offset": {"bar": "missed, with a mean error in a change of 0.92 eV, against a bar of 0.35 and 1.76 for predicting no change", "least_change_taken_as_resolved": "0.95 eV"}, "conduction offset": {"bar": "missed, with a mean error in a change of 0.70 eV, against a bar of 0.35 and 1.42 for predicting no change", "least_change_taken_as_resolved": "0.95 eV"}}}, "known_limit": "Our DFT code often warns that a k-mesh, which is shifted off Γ, lacks the crystal's symmetry. For 107 bulk crystals with that warning, the HSE06 gaps were within 0.1 eV of VASP's. Its effect on the slabs is untested.", "warnings": ["Nothing tests how far the two crystals would react in time, or whether this interface could be grown. Other faces, endings or oxygen contents can give very different values."], "caution": "Some of these results are doubtful; see the notes after them.", "substrate": {"formula": "Ca4As2O", "space_group": "I4/mmm", "lattice_lengths_A": [4.53, 4.53, 15.358], "face": "(001)", "cells_in_the_ending": 1, "outer_planes_before_relaxing": "Ca, As at 0.5 Å, Ca₂O at 2.6 Å", "on_the_relaxed_bare_face": "each element's outermost atom lies at a depth of 0.0 Å for Ca, 0.4 Å for As and 2.5 Å for O", "hse06_gap_eV": 1.86, "r2scan_rvv10_gap_without_spin_orbit_coupling_eV": 1.55, "spin_orbit_coupling_included": true, "bare_ionisation_energy_eV": 3.9, "bare_electron_affinity_eV": 2.04}, "film": {"formula": "CaCl2", "space_group": "Pnnm", "lattice_lengths_A": [6.204, 6.471, 4.142], "face": "(100)", "cells_in_the_ending": 1, "outer_planes_before_relaxing": "Cl, Ca at 1.4 Å, Cl₂ at 3.0 Å (the cut goes through a plane of Cl₂, and leaves it partly filled, with Cl)", "on_the_relaxed_bare_face": "each element's outermost atom lies at a depth of 0.0 Å for Cl and 1.5 Å for Ca", "note": "The lattice lengths are the unstrained crystal's, and the bare levels the strained film's.", "hse06_gap_eV": 7.04, "r2scan_rvv10_gap_without_spin_orbit_coupling_eV": 6.0, "spin_orbit_coupling_included": false, "bare_ionisation_energy_eV": 9.23, "bare_electron_affinity_eV": 2.19}, "fit": "3 cells of CaCl₂(100) on 4 of Ca₄As₂O(001), with [010] along [1-10], in 82.1 Å² and 138 atoms; the film is strained by +3.1% and −1.0% in the plane and −1.0% along its normal", "values": {"valence_offset_eV": -4.21, "conduction_offset_eV": 0.97, "work_of_separation_J_per_m2": 0.32, "shortest_distance_across_A": 2.69, "interface_dipole_eV": 1.12, "alignment": "straddling (type I), with the lower conduction edge in Ca₄As₂O and the higher valence edge in Ca₄As₂O"}, "standard_errors": {}, "definitions": {"valence_offset_eV": "The film's valence edge less the substrate's.", "conduction_offset_eV": "The film's conduction edge less the substrate's.", "work_of_separation_J_per_m2": "The energy to part the interface into two relaxed slabs, with the film still strained.", "shortest_distance_across_A": "The shortest distance between an atom of the substrate and one of the film.", "interface_dipole_eV": "How far joining raises the film's levels against the substrate's, from where a common vacuum level puts them."}, "search": ["the learned potential PET-MAD, with D3's dispersion, relaxed 32 placings, and has a work of separation of 0.36 J/m² for this one", "Ca₄As₂O ends, before relaxing and in one cell of its face, in Ca, As at 0.5 Å, Ca₂O at 2.6 Å", "CaCl₂ ends, before relaxing and in one cell of its face, in Cl, Ca at 1.4 Å, Cl₂ at 3.0 Å (the cut goes through a plane of Cl₂, and leaves it partly filled, with Cl)"], "other_endings": [], "bonding": "shortest distance across 2.69 Å (Cl–Ca, the film's atom first); contacts within 1.17 times their covalent radii and 0.7 Å of both atoms' shortest: Cl–Ca 3.7 per nm² at 2.69–2.71 Å, Ca–As 1.2 per nm² at 3.18 Å", "structure": {"cell_A": [[4.53, 4.53, 0.0], [-9.061, 9.061, 0.0], [0.0, 0.0, 56.0]], "symbols": "Ca As Ca Ca O As Ca Ca As Ca Ca O As Ca Ca As Ca Ca O As Ca Ca As Ca Ca O As Ca Ca As Ca Ca O As Ca Ca As Ca Ca O As Ca Ca As Ca Ca O As Ca Ca As Ca Ca O As Ca Ca As Ca Ca O As Ca Ca As Ca Ca O As Ca Ca As Ca Ca O As Ca Ca As Ca Ca O As Ca Cl Ca Cl Cl Ca Cl Cl Ca Cl Cl Ca Cl Cl Ca Cl Cl Ca Cl Cl Ca Cl Cl Ca Cl Cl Ca Cl Cl Ca Cl Cl Ca Cl Cl Ca Cl Cl Ca Cl Cl Ca Cl Cl Ca Cl Cl Ca Cl Cl Ca Cl Cl Ca Cl", "substrate_atoms": 84, "positions_from_the_learned_potential_A": [[-4.53, 4.53, 7.53], [-2.27, 6.79, 7.94], [-2.27, 4.53, 10.05], [-4.53, 6.8, 10.05], [-0.0, 9.06, 10.0], [-2.27, 6.8, 12.15], [-4.53, 4.53, 12.68], [-2.27, 6.8, 15.09], [-4.53, 4.53, 15.62], [-4.53, 6.8, 17.72], [-2.27, 4.53, 17.72], [-2.27, 6.8, 17.72], [-0.0, 9.06, 19.83], [-2.27, 6.8, 20.36], [-4.53, 4.53, 22.77], [-2.27, 6.8, 23.3], [-2.26, 4.52, 25.41], [-4.52, 6.79, 25.44], [-0.0, 9.06, 25.4], [-2.28, 6.79, 27.52], [0.03, 8.99, 27.96], [-4.53, 9.06, 7.53], [-2.27, 11.32, 7.94], [-2.27, 9.06, 10.05], [-4.53, 11.33, 10.05], [-4.53, 9.06, 10.0], [-2.27, 11.33, 12.15], [-4.53, 9.06, 12.68], [-6.8, 6.8, 15.09], [-4.53, 9.06, 15.62], [-4.53, 11.33, 17.72], [-2.27, 9.06, 17.72], [-6.8, 6.8, 17.72], [-4.53, 9.06, 19.83], [-6.8, 6.8, 20.36], [-4.53, 9.06, 22.77], [-6.8, 6.8, 23.3], [-2.25, 9.04, 25.41], [-4.53, 11.34, 25.4], [-4.51, 9.07, 25.5], [-6.74, 6.85, 27.69], [-4.48, 9.11, 27.89], [0.0, 0.0, 7.53], [2.26, 2.26, 7.94], [-6.8, 9.06, 10.05], [-0.0, 2.27, 10.05], [-4.53, 13.59, 10.0], [2.27, 2.27, 12.15], [0.0, 0.0, 12.68], [2.27, 2.27, 15.09], [0.0, 0.0, 15.62], [0.0, 2.27, 17.72], [-6.8, 9.06, 17.72], [2.27, 2.27, 17.72], [4.53, 4.53, 19.83], [2.27, 2.27, 20.36], [0.0, 0.0, 22.77], [2.27, 2.27, 23.3], [-6.8, 9.09, 25.43], [-0.02, 2.27, 25.41], [-4.53, 13.58, 25.39], [-6.8, 11.31, 27.52], [4.47, 4.56, 27.96], [0.0, 4.53, 7.53], [2.26, 6.79, 7.94], [2.26, 4.53, 10.05], [-0.0, 6.8, 10.05], [-0.0, 4.53, 10.0], [2.27, 6.8, 12.15], [0.0, 4.53, 12.68], [-2.27, 2.27, 15.09], [0.0, 4.53, 15.62], [0.0, 6.8, 17.72], [2.27, 4.53, 17.72], [-2.27, 2.27, 17.72], [-0.0, 4.53, 19.83], [-2.27, 2.27, 20.36], [0.0, 4.53, 22.77], [-2.27, 2.27, 23.3], [2.26, 4.52, 25.38], [0.0, 6.78, 25.38], [-0.0, 4.52, 25.37], [2.24, 6.76, 27.48], [0.04, 4.57, 27.95], [-1.18, 6.35, 48.47], [-2.32, 8.23, 46.95], [-0.07, 7.47, 45.46], [-3.89, 6.67, 45.37], [-3.05, 4.49, 43.87], [-0.76, 9.8, 42.47], [-1.51, 6.02, 42.19], [-2.28, 8.28, 40.8], [-0.02, 7.52, 39.4], [-3.8, 6.77, 39.12], [-3.03, 4.51, 37.73], [-0.76, 9.8, 36.34], [-1.51, 6.02, 36.05], [-2.29, 8.3, 34.62], [0.04, 7.45, 33.27], [-3.73, 7.13, 32.54], [-2.83, 4.69, 31.93], [-0.63, 9.24, 30.56], [-4.2, 9.37, 48.47], [-5.34, 11.25, 46.95], [-3.09, 10.49, 45.46], [-6.91, 9.69, 45.37], [-6.07, 7.51, 43.87], [-3.78, 12.82, 42.47], [-4.53, 9.04, 42.19], [-5.3, 11.3, 40.8], [-3.04, 10.54, 39.4], [-6.82, 9.79, 39.12], [-6.05, 7.53, 37.73], [-3.78, 12.82, 36.34], [-4.53, 9.04, 36.05], [-5.27, 11.29, 34.62], [-2.89, 10.68, 33.27], [-6.44, 9.86, 32.53], [-6.46, 7.12, 30.91], [-4.33, 12.96, 30.56], [1.84, 3.33, 48.47], [0.7, 5.21, 46.95], [2.95, 4.45, 45.46], [-0.87, 3.65, 45.37], [-0.03, 1.47, 43.87], [2.26, 6.78, 42.47], [1.51, 3.0, 42.19], [0.74, 5.26, 40.8], [3.0, 4.5, 39.4], [-0.78, 3.75, 39.12], [-0.01, 1.49, 37.73], [2.26, 6.78, 36.34], [1.51, 3.0, 36.05], [0.75, 5.27, 34.78], [2.94, 4.55, 33.28], [-0.97, 3.54, 33.58], [0.17, 1.7, 31.93], [-0.63, 3.89, 30.47]], "relaxed_positions_A": [[-4.53, 4.53, 7.53], [-2.27, 6.79, 7.94], [-2.27, 4.53, 10.05], [-4.53, 6.8, 10.05], [-0.0, 9.06, 10.0], [-2.27, 6.8, 12.15], [-4.53, 4.53, 12.68], [-2.27, 6.8, 15.09], [-4.53, 4.53, 15.62], [-4.53, 6.8, 17.72], [-2.27, 4.53, 17.72], [-2.27, 6.8, 17.72], [0.0, 9.06, 19.83], [-2.27, 6.8, 20.36], [-4.53, 4.53, 22.77], [-2.27, 6.8, 23.3], [-2.27, 4.52, 25.41], [-4.52, 6.79, 25.43], [-0.01, 9.06, 25.41], [-2.29, 6.79, 27.51], [0.02, 8.98, 27.94], [-4.53, 9.06, 7.53], [-2.27, 11.32, 7.94], [-2.27, 9.06, 10.05], [-4.53, 11.33, 10.05], [-4.53, 9.06, 10.0], [-2.27, 11.33, 12.15], [-4.53, 9.06, 12.68], [-6.8, 6.8, 15.09], [-4.53, 9.06, 15.62], [-4.53, 11.33, 17.72], [-2.27, 9.06, 17.72], [-6.8, 6.8, 17.72], [-4.53, 9.06, 19.83], [-6.8, 6.8, 20.36], [-4.53, 9.06, 22.77], [-6.8, 6.8, 23.3], [-2.25, 9.04, 25.4], [-4.55, 11.34, 25.4], [-4.52, 9.07, 25.5], [-6.75, 6.84, 27.68], [-4.48, 9.11, 27.88], [0.0, 0.0, 7.53], [2.26, 2.26, 7.94], [-6.8, 9.06, 10.05], [-0.0, 2.27, 10.05], [-4.53, 13.59, 10.0], [2.27, 2.27, 12.15], [0.0, 0.0, 12.68], [2.27, 2.27, 15.09], [0.0, 0.0, 15.62], [0.0, 2.27, 17.72], [-6.8, 9.06, 17.72], [2.27, 2.27, 17.72], [4.53, 4.53, 19.83], [2.27, 2.27, 20.36], [0.0, 0.0, 22.77], [2.27, 2.27, 23.3], [-6.8, 9.08, 25.43], [-0.02, 2.26, 25.41], [-4.53, 13.58, 25.41], [-6.8, 11.3, 27.51], [4.45, 4.55, 27.94], [0.0, 4.53, 7.53], [2.26, 6.79, 7.94], [2.26, 4.53, 10.05], [-0.0, 6.8, 10.05], [-0.0, 4.53, 10.0], [2.27, 6.8, 12.15], [0.0, 4.53, 12.68], [-2.27, 2.27, 15.09], [0.0, 4.53, 15.62], [0.0, 6.8, 17.72], [2.27, 4.53, 17.72], [-2.27, 2.27, 17.72], [0.0, 4.53, 19.83], [-2.27, 2.27, 20.36], [0.0, 4.53, 22.77], [-2.27, 2.27, 23.3], [2.25, 4.52, 25.39], [-0.0, 6.78, 25.39], [-0.01, 4.52, 25.39], [2.24, 6.77, 27.49], [0.03, 4.56, 27.95], [-1.16, 6.38, 48.48], [-2.31, 8.26, 46.96], [-0.05, 7.5, 45.47], [-3.87, 6.69, 45.38], [-3.03, 4.51, 43.88], [-0.74, 9.82, 42.48], [-1.49, 6.04, 42.2], [-2.26, 8.3, 40.81], [-0.0, 7.55, 39.41], [-3.78, 6.79, 39.13], [-3.02, 4.53, 37.74], [-0.74, 9.82, 36.34], [-1.49, 6.04, 36.06], [-2.27, 8.33, 34.6], [0.07, 7.48, 33.3], [-3.72, 7.11, 32.61], [-2.8, 4.7, 31.9], [-0.61, 9.27, 30.56], [-4.18, 9.4, 48.48], [-5.33, 11.28, 46.96], [-3.07, 10.52, 45.47], [-6.89, 9.71, 45.38], [-6.05, 7.53, 43.88], [-3.76, 12.84, 42.48], [-4.52, 9.06, 42.2], [-5.28, 11.32, 40.81], [-3.02, 10.57, 39.41], [-6.8, 9.81, 39.13], [-6.04, 7.55, 37.74], [-3.76, 12.84, 36.34], [-4.52, 9.06, 36.06], [-5.25, 11.31, 34.6], [-2.9, 10.68, 33.25], [-6.47, 9.86, 32.61], [-6.47, 7.11, 30.84], [-4.32, 12.97, 30.56], [1.86, 3.36, 48.48], [0.71, 5.24, 46.96], [2.97, 4.47, 45.47], [-0.85, 3.67, 45.38], [-0.01, 1.49, 43.88], [2.28, 6.8, 42.48], [1.53, 3.02, 42.2], [0.76, 5.28, 40.81], [3.02, 4.53, 39.41], [-0.76, 3.77, 39.13], [0.0, 1.51, 37.74], [2.28, 6.8, 36.34], [1.53, 3.02, 36.06], [0.77, 5.29, 34.76], [2.97, 4.59, 33.3], [-0.96, 3.55, 33.61], [0.18, 1.72, 31.9], [-0.52, 4.0, 30.52]], "largest_force_eV_per_A": 0.029}, "notes_on_the_results": {"warnings": ["CaCl₂'s bare levels, and so the dipole, are those of its partly filled plane, and may be far from a real surface's. So may the line-up, where the crystals hardly bond.", "The joined cell has rearranged, moving an atom of Cl in CaCl₂ by 2.5 Å, and another search could end elsewhere."]}, "run_times": ["structure search with the learned potential PET-MAD and D3 (138 atoms): 152 s on 16 vCPUs (Intel Xeon).", "r²SCAN+rVV10 potentials and edges of a bulk crystal in our DFT code, 2 runs (6 to 7 atoms): 4 to 5 s each on 16 vCPUs (AMD EPYC).", "HSE06 band edges of a bulk crystal in our DFT code, 2 runs (6 to 7 atoms): 8 to 9 s each on 16 vCPUs (AMD EPYC).", "r²SCAN+rVV10 relaxation of a slab in our DFT code, 3 runs (54 to 138 atoms): 111 to 669 s each on 16 vCPUs (Intel Xeon).", "r²SCAN+rVV10 single point of a slab in our DFT code, 3 runs (54 to 138 atoms): 47 to 220 s each on 16 vCPUs (Intel Xeon)."]}